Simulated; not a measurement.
{"series": "Selective deposition: HfCp₂Me₂ [bis(cyclopentadienyl)dimethylhafnium] on a layer of BuSH [butanethiol] on each surface", "what_changes": "the surface", "about": "These values are gathered from the members' own records, and the series may have further members that aren't given here. A pair of members is compared in the methods that have both. The methods disagree on it if two put it in opposite orders, each by more than any stated margin, and it's otherwise too close to tell if one is within that margin. Signs are counted likewise. A percentage is null where the mean size is within the margin. Agreement between methods doesn't show that they're right.", "quantities": [{"quantity": "the whole precursor's adsorption energy on the full layer, in eV", "methods_and_checks": ["Plane-wave PAW DFT on slabs in the DFT code. Learned potentials proposed the structures, r²SCAN+rVV10 converged them, and any other method is a single point on those. Energies have no zero-point terms. Each member has the fastest of its searched reactions, by transition-state theory at 250 °C and 10 Pa, so the sort can change along the series. A product can fall back until its by-product leaves, or until a further step uses it up, which is assumed to take a second. An H atom that splits off an arriving molecule on a metal is assumed not to return. The layer is one packing in a small periodic cell, on an ideal slab, and a missing molecule repeats in every cell. A real layer has a range of gaps, and boundaries and dirt, and can spread aside to make room. A co-reactant can also change it, as by hydrolysing a silane's remaining ligands. So these numbers don't say whether a real film grows. No barrier in a layer has been checked against a measurement. Forty cases on layers were searched again, from another seed and with twice the effort. In r²SCAN+rVV10, 76 bound states moved by 0.06 eV on average (5% of the binding), and three were lower by 0.2 to 0.9 eV. 126 reactions' tops moved by 0.15 eV (13% of their mean distance from the gas's level): 12 were lower by 0.2 to 1.3 eV, and 14 higher by 0.2 to 1.0. So the fastest rate at 250 °C moved over a hundredfold on 17 of 75 faces. Both searches share their potentials and their rules for sites, and can miss the same path. These are calculated steps on ideal slabs, and no forecast of whether or where a film grows, even where the methods agree. A rule that we built on such steps called 22 of 50 published cases of selective deposition rightly (44%), where always saying “no selectivity” gets 25."], "members": [{"member": "amorphous HfO₂ with 6.7 OH per nm²", "r²SCAN+rVV10": -0.72, "rev-vdW-DF2": -0.61, "optB88-vdW": -0.93, "HSE06-D3(BJ)": -0.75, "ωB97M-V": -0.87}, {"member": "bare Ru(0001)", "r²SCAN+rVV10": -0.56, "rev-vdW-DF2": -0.48, "optB88-vdW": -0.73}]}, {"quantity": "the energy of the fastest reaction's top on the full layer, from the reactants, in eV"}, {"quantity": "the whole precursor's adsorption energy on the layer with one molecule missing, in eV", "methods_and_checks": ["Plane-wave PAW DFT on slabs in the DFT code. Learned potentials proposed the structures, r²SCAN+rVV10 converged them, and any other method is a single point on those. Energies have no zero-point terms. Each member has the fastest of its searched reactions, by transition-state theory at 250 °C and 10 Pa, so the sort can change along the series. A product can fall back until its by-product leaves, or until a further step uses it up, which is assumed to take a second. An H atom that splits off an arriving molecule on a metal is assumed not to return. The layer is one packing in a small periodic cell, on an ideal slab, and a missing molecule repeats in every cell. A real layer has a range of gaps, and boundaries and dirt, and can spread aside to make room. A co-reactant can also change it, as by hydrolysing a silane's remaining ligands. So these numbers don't say whether a real film grows. No barrier in a layer has been checked against a measurement. Forty cases on layers were searched again, from another seed and with twice the effort. In r²SCAN+rVV10, 76 bound states moved by 0.06 eV on average (5% of the binding), and three were lower by 0.2 to 0.9 eV. 126 reactions' tops moved by 0.15 eV (13% of their mean distance from the gas's level): 12 were lower by 0.2 to 1.3 eV, and 14 higher by 0.2 to 1.0. So the fastest rate at 250 °C moved over a hundredfold on 17 of 75 faces. Both searches share their potentials and their rules for sites, and can miss the same path. These are calculated steps on ideal slabs, and no forecast of whether or where a film grows, even where the methods agree. A rule that we built on such steps called 22 of 50 published cases of selective deposition rightly (44%), where always saying “no selectivity” gets 25."], "members": [{"member": "amorphous HfO₂ with 6.7 OH per nm²", "r²SCAN+rVV10": -0.81, "rev-vdW-DF2": -0.74, "optB88-vdW": -1.04, "HSE06-D3(BJ)": -0.91, "ωB97M-V": -0.94}, {"member": "bare Ru(0001)", "r²SCAN+rVV10": -0.66, "rev-vdW-DF2": -0.61, "optB88-vdW": -0.89}]}, {"quantity": "the energy of the fastest reaction's top on the layer with one molecule missing, from the reactants, in eV"}]}